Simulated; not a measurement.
{"material": "P2₁2₁2₁ BaGeO₃(001) on R-3m LaCuO₂(11-20)", "family": "junctions of semiconductors and insulators", "design": {"substrate": "LaCuO2", "film": "BaGeO3", "fit": 1}, "method": "One abrupt interface between two stoichiometric slabs in vacuum, at 0 K, with the film strained to the substrate. Each crystal was relaxed beforehand in r²SCAN+rVV10 in VASP. The learned potential PET-MAD ranked its faces and endings, and with D3 chose the arrangement, and but for a ferromagnet set the film's thinning and inner displacements and each slab's far face, which DFT holds as they are. r²SCAN+rVV10 in our DFT code (PAW, 480 eV, dipole correction) relaxed up to 6 Å on each side of the interface, and the same atoms of each slab alone, for up to three pairs of endings. The values are those of the pair with the highest work of separation less what its two cuts cost in the potential. Band edges are those of the unstrained bulk crystals in HSE06, plus any spin–orbit shift from r²SCAN in VASP, lined up by the atoms' potentials in each slab's middle, and followed to the interface along any field there.", "check_against_measurements": {"summary": "The valence offsets were compared with published measurements on 103 pairs, whatever face was measured, and the conduction offsets on 40, many of them derived from measured gaps. They were 0.91 and 0.93 eV off (root mean square). Half of the valence offsets were within 0.38 eV, but 19 missed by over 1 eV, and the worst by 3.9 eV. Sorted afterwards, those with a face that is said to be made neutral by a partly filled plane, or with a warning of a field, did no better than predicting no change, and those with a gap of over 6 eV were about 1.2 eV off. The work and the dipole are unchecked. About a fifth of the library was added after this comparison: most of its magnets, ordered alloys and semimetals, every crystal of over 24 atoms, and those with Pr, Nd or a noble gas.", "properties": {"valence offset": {"bar": "missed, with a mean error in a change of 0.92 eV, against a bar of 0.35 and 1.76 for predicting no change", "least_change_taken_as_resolved": "0.95 eV"}, "conduction offset": {"bar": "missed, with a mean error in a change of 0.70 eV, against a bar of 0.35 and 1.42 for predicting no change", "least_change_taken_as_resolved": "0.95 eV"}}}, "known_limit": "Our DFT code often warns that a k-mesh, which is shifted off Γ, lacks the crystal's symmetry. For 107 bulk crystals with that warning, the HSE06 gaps were within 0.1 eV of VASP's. Its effect on the slabs is untested.", "warnings": ["Nothing tests whether the two crystals would react, or whether this interface could be grown. Other faces, endings or oxygen contents can give very different values."], "substrate": {"formula": "LaCuO2", "space_group": "R-3m", "lattice_lengths_A": [3.832, 3.832, 16.906], "face": "(11-20)", "cells_in_the_ending": 1, "outer_planes_before_relaxing": "LaCuO₂, LaCuO₂ at 1.9 Å", "hse06_gap_eV": 3.82, "spin_orbit_coupling_included": true, "bare_ionisation_energy_eV": 4.74, "bare_electron_affinity_eV": 0.92}, "film": {"formula": "BaGeO3", "space_group": "P2_12_12_1", "lattice_lengths_A": [4.594, 5.7, 12.793], "face": "(001)", "cells_in_the_ending": 1, "outer_planes_before_relaxing": "O, Ba at 0.5 Å, GeO at 1.2 Å, O at 1.6 Å", "hse06_gap_eV": 5.51, "spin_orbit_coupling_included": true, "bare_ionisation_energy_eV": 6.6, "bare_electron_affinity_eV": 1.09}, "fit": "3 cells of BaGeO₃(001) on 2 of LaCuO₂(11-20), with [110] along [2-201], in 74.8 Å² and 170 atoms; the film is strained by −1.1% and −3.7% in the plane and +2.4% along its normal", "values": {"valence_offset_eV": -2.38, "conduction_offset_eV": -0.7, "work_of_separation_J_per_m2": 0.69, "shortest_distance_across_A": 2.56, "interface_dipole_eV": -0.53, "alignment": "staggered (type II), with the lower conduction edge in BaGeO₃ and the higher valence edge in LaCuO₂"}, "standard_errors": {}, "definitions": {"valence_offset_eV": "The film's valence edge less the substrate's.", "conduction_offset_eV": "The film's conduction edge less the substrate's.", "work_of_separation_J_per_m2": "The energy to part the interface into two relaxed slabs, with the film still strained.", "shortest_distance_across_A": "The shortest distance between an atom of the substrate and one of the film.", "interface_dipole_eV": "How far joining raises the film's levels against the substrate's, from where a common vacuum level puts them."}, "search": ["the learned potential PET-MAD, with D3's dispersion, relaxed 32 placings, and has a work of separation of 0.79 J/m² for this one", "LaCuO₂ ends, before relaxing and in one cell of its face, in LaCuO₂, LaCuO₂ at 1.9 Å", "BaGeO₃ ends, before relaxing and in one cell of its face, in O, Ba at 0.5 Å, GeO at 1.2 Å, O at 1.6 Å"], "other_endings": [], "bonding": "shortest distance across 2.56 Å (O–La, the film's atom first); contacts within 1.17 times their covalent radii and 0.7 Å of both atoms' shortest: O–La 4.0 per nm² at 2.56–2.90 Å, Ba–O 2.7 per nm² at 2.67–2.82 Å, Ba–Cu 2.7 per nm² at 3.07–3.10 Å", "structure": {"cell_A": [[3.629, 6.178, 0.0], [-8.479, 6.178, 0.0], [0.0, 0.0, 50.4]], "symbols": "La Cu O O La Cu O O La Cu O O La Cu O O La Cu O O La Cu O O La Cu O O La Cu O O La Cu O O La Cu O O La Cu O O La Cu O O La Cu O O La Cu O O La Cu O O La Cu O O La Cu O O La Cu O O La Cu O O La Cu O O O Ba O Ge O O Ge O Ba O O Ba O Ge O O Ge O Ba O O Ba O Ge O O Ge O Ba O O Ba O Ge O O Ge O Ba O O Ba O Ge O O Ge O Ba O O Ba O Ge O O Ge O Ba O O Ba O Ge O O Ge O Ba O O Ba O Ge O O Ge O Ba O O Ba O Ge O O Ge O Ba O", "substrate_atoms": 80, "positions_from_the_learned_potential_A": [[-3.63, 9.27, 6.86], [0.6, 6.18, 7.01], [-3.89, 7.03, 6.95], [-0.97, 5.32, 6.94], [3.62, 6.17, 8.6], [-6.66, 9.26, 8.68], [-4.98, 9.87, 8.65], [0.13, 2.48, 8.65], [-3.64, 9.27, 10.61], [0.6, 6.18, 10.58], [-3.77, 6.84, 10.59], [-1.08, 5.52, 10.58], [-4.85, 12.36, 12.49], [-6.67, 9.27, 12.49], [-4.99, 9.92, 12.49], [0.14, 2.43, 12.49], [-3.64, 9.27, 14.41], [0.6, 6.18, 14.41], [-3.78, 6.84, 14.41], [-1.07, 5.52, 14.41], [-4.85, 12.36, 16.32], [-6.67, 9.27, 16.32], [-4.99, 9.92, 16.32], [0.14, 2.43, 16.32], [-3.64, 9.27, 18.24], [0.6, 6.18, 18.24], [-3.78, 6.84, 18.24], [-1.07, 5.52, 18.24], [3.54, 6.18, 20.16], [-6.61, 9.2, 20.2], [-4.94, 9.92, 20.14], [0.17, 2.42, 20.15], [-3.38, 9.38, 22.02], [0.37, 6.36, 22.09], [-3.98, 6.99, 21.79], [-1.27, 5.66, 22.2], [3.19, 5.86, 23.88], [-6.65, 8.86, 23.34], [-5.14, 9.81, 23.38], [0.26, 1.95, 23.87], [-1.21, 3.09, 6.86], [-5.46, 6.18, 7.01], [2.17, 7.03, 6.95], [-7.03, 5.32, 6.94], [-2.43, 6.17, 8.6], [-0.61, 9.26, 8.68], [-2.55, 3.69, 8.65], [-2.3, 8.66, 8.65], [-1.21, 3.09, 10.61], [-5.45, 6.18, 10.58], [2.28, 6.84, 10.59], [-7.14, 5.52, 10.58], [-2.43, 6.18, 12.49], [-0.61, 9.27, 12.49], [-2.56, 3.75, 12.49], [-2.29, 8.61, 12.49], [-1.21, 3.09, 14.41], [-5.45, 6.18, 14.41], [2.28, 6.84, 14.41], [-7.13, 5.52, 14.41], [-2.43, 6.18, 16.32], [-0.61, 9.27, 16.32], [-2.56, 3.75, 16.32], [-2.29, 8.61, 16.32], [-1.21, 3.09, 18.24], [-5.45, 6.18, 18.24], [2.28, 6.84, 18.24], [-7.13, 5.52, 18.24], [-2.41, 6.17, 20.13], [-4.13, 3.05, 20.11], [-2.47, 3.75, 20.17], [-2.18, 8.59, 20.04], [-1.13, 3.14, 22.2], [-5.7, 6.48, 21.89], [2.09, 6.86, 22.0], [-7.26, 5.62, 22.13], [-3.15, 6.15, 23.75], [-0.63, 8.98, 23.57], [-2.87, 3.89, 23.47], [-2.24, 8.26, 23.93], [-2.36, 5.24, 43.54], [-6.99, 5.73, 43.11], [-5.03, 4.18, 42.5], [-3.36, 4.56, 42.35], [-4.27, 7.03, 41.99], [-3.05, 5.12, 40.64], [-3.58, 6.83, 40.34], [-7.33, 5.64, 40.29], [-5.39, 3.98, 39.5], [-4.65, 6.73, 39.01], [-2.86, 9.84, 37.1], [-3.65, 7.26, 36.62], [-3.94, 4.73, 35.91], [-5.61, 4.34, 35.78], [-6.36, 5.95, 35.44], [-2.34, 9.9, 34.12], [-7.04, 6.14, 33.78], [-3.26, 7.32, 33.66], [-3.59, 4.88, 32.94], [-5.96, 6.3, 32.45], [-2.64, 5.2, 30.47], [-6.91, 5.8, 30.13], [-5.18, 4.08, 29.27], [-3.5, 4.43, 29.19], [-4.55, 7.0, 28.77], [-3.16, 5.03, 27.53], [-3.7, 6.73, 27.22], [-7.55, 5.62, 26.23], [-1.92, 9.92, 26.29], [-4.6, 6.57, 25.76], [-3.98, 9.35, 43.54], [-0.13, 3.68, 43.11], [-6.65, 8.3, 42.5], [-4.98, 8.67, 42.35], [2.59, 4.97, 41.99], [-4.67, 9.24, 40.64], [-5.19, 10.95, 40.34], [-0.47, 3.58, 40.29], [-7.01, 8.1, 39.5], [2.21, 4.67, 39.01], [0.37, 1.61, 37.1], [-5.27, 11.38, 36.62], [-5.56, 8.85, 35.91], [1.25, 2.28, 35.78], [0.5, 3.89, 35.44], [0.9, 1.67, 34.12], [-0.18, 4.08, 33.78], [-4.88, 11.43, 33.66], [-5.21, 8.99, 32.94], [0.9, 4.24, 32.45], [-4.16, 9.27, 30.44], [-0.21, 3.67, 30.12], [-6.77, 8.43, 29.19], [-5.08, 8.73, 29.1], [2.89, 5.08, 28.77], [-4.64, 9.32, 27.42], [-5.23, 11.0, 27.04], [-0.59, 3.63, 27.13], [-7.1, 8.23, 26.35], [1.94, 4.75, 25.92], [-0.74, 1.12, 43.54], [-1.75, 7.79, 43.11], [0.21, 6.24, 42.5], [1.88, 6.62, 42.35], [-2.66, 2.91, 41.99], [2.19, 7.18, 40.64], [-1.96, 2.71, 40.34], [-2.09, 7.7, 40.29], [-0.15, 6.04, 39.5], [-3.03, 2.61, 39.01], [-1.24, 5.72, 37.1], [-2.03, 3.14, 36.62], [1.3, 6.79, 35.91], [-0.37, 6.4, 35.78], [-1.11, 8.01, 35.44], [-0.72, 5.78, 34.12], [-1.8, 8.2, 33.78], [-1.65, 3.2, 33.66], [1.65, 6.93, 32.94], [-0.71, 8.36, 32.45], [-0.88, 1.03, 30.53], [-1.77, 7.74, 30.08], [0.26, 6.14, 29.23], [1.92, 6.58, 29.17], [-2.67, 2.85, 28.94], [-1.34, 1.05, 27.53], [-2.04, 2.71, 27.23], [-2.22, 7.6, 27.31], [-0.25, 6.07, 26.5], [-3.27, 2.44, 26.09]], "relaxed_positions_A": [[-3.63, 9.27, 6.86], [0.6, 6.18, 7.01], [-3.89, 7.03, 6.95], [-0.97, 5.32, 6.94], [3.62, 6.17, 8.6], [-6.66, 9.26, 8.68], [-4.98, 9.87, 8.65], [0.13, 2.48, 8.65], [-3.64, 9.27, 10.61], [0.6, 6.18, 10.58], [-3.77, 6.84, 10.59], [-1.08, 5.52, 10.58], [-4.85, 12.36, 12.49], [-6.67, 9.27, 12.49], [-4.99, 9.92, 12.49], [0.14, 2.43, 12.49], [-3.64, 9.27, 14.41], [0.6, 6.18, 14.41], [-3.78, 6.84, 14.41], [-1.07, 5.52, 14.41], [-4.85, 12.36, 16.32], [-6.67, 9.27, 16.32], [-4.99, 9.92, 16.32], [0.14, 2.43, 16.32], [-3.64, 9.27, 18.24], [0.6, 6.18, 18.24], [-3.78, 6.84, 18.24], [-1.07, 5.52, 18.24], [3.56, 6.18, 20.15], [-6.59, 9.2, 20.25], [-4.93, 9.91, 20.18], [0.19, 2.42, 20.17], [-3.38, 9.38, 22.04], [0.38, 6.37, 22.14], [-3.98, 6.99, 21.84], [-1.25, 5.67, 22.22], [3.2, 5.89, 23.87], [-6.62, 8.88, 23.39], [-5.1, 9.81, 23.48], [0.28, 1.96, 23.91], [-1.21, 3.09, 6.86], [-5.46, 6.18, 7.01], [2.17, 7.03, 6.95], [-7.03, 5.32, 6.94], [-2.43, 6.17, 8.6], [-0.61, 9.26, 8.68], [-2.55, 3.69, 8.65], [-2.3, 8.66, 8.65], [-1.21, 3.09, 10.61], [-5.45, 6.18, 10.58], [2.28, 6.84, 10.59], [-7.14, 5.52, 10.58], [-2.43, 6.18, 12.49], [-0.61, 9.27, 12.49], [-2.56, 3.75, 12.49], [-2.29, 8.61, 12.49], [-1.21, 3.09, 14.41], [-5.45, 6.18, 14.41], [2.28, 6.84, 14.41], [-7.13, 5.52, 14.41], [-2.43, 6.18, 16.32], [-0.61, 9.27, 16.32], [-2.56, 3.75, 16.32], [-2.29, 8.61, 16.32], [-1.21, 3.09, 18.24], [-5.45, 6.18, 18.24], [2.28, 6.84, 18.24], [-7.13, 5.52, 18.24], [-2.42, 6.17, 20.13], [-4.12, 3.04, 20.15], [-2.47, 3.74, 20.2], [-2.17, 8.59, 20.06], [-1.11, 3.14, 22.19], [-5.69, 6.48, 21.97], [2.1, 6.87, 22.02], [-7.26, 5.63, 22.16], [-3.1, 6.14, 23.78], [-0.58, 8.99, 23.62], [-2.79, 3.88, 23.58], [-2.2, 8.27, 23.97], [-2.41, 5.25, 43.54], [-7.04, 5.75, 43.11], [-5.08, 4.19, 42.49], [-3.41, 4.57, 42.34], [-4.32, 7.04, 41.99], [-3.1, 5.14, 40.64], [-3.62, 6.84, 40.34], [-7.38, 5.66, 40.28], [-5.44, 3.99, 39.5], [-4.7, 6.74, 39.0], [-2.91, 9.85, 37.1], [-3.7, 7.27, 36.62], [-3.99, 4.74, 35.91], [-5.66, 4.35, 35.78], [-6.41, 5.96, 35.44], [-2.38, 9.91, 34.12], [-7.09, 6.16, 33.78], [-3.31, 7.33, 33.66], [-3.64, 4.89, 32.94], [-6.01, 6.31, 32.45], [-2.65, 5.19, 30.52], [-6.95, 5.79, 30.09], [-5.19, 4.08, 29.36], [-3.52, 4.42, 29.24], [-4.55, 7.01, 28.81], [-3.19, 5.02, 27.59], [-3.72, 6.72, 27.25], [-7.52, 5.64, 26.41], [-1.96, 9.91, 26.25], [-4.62, 6.56, 25.79], [-4.02, 9.37, 43.54], [-0.18, 3.69, 43.11], [-6.7, 8.31, 42.49], [-5.03, 8.69, 42.34], [2.54, 4.98, 41.99], [-4.72, 9.25, 40.64], [-5.24, 10.96, 40.34], [-0.52, 3.6, 40.28], [-7.06, 8.11, 39.5], [2.16, 4.68, 39.0], [0.32, 1.62, 37.1], [-5.32, 11.39, 36.62], [-5.61, 8.86, 35.91], [1.2, 2.29, 35.78], [0.46, 3.91, 35.44], [0.85, 1.68, 34.12], [-0.23, 4.1, 33.78], [-4.93, 11.45, 33.66], [-5.26, 9.01, 32.94], [0.85, 4.25, 32.45], [-4.19, 9.27, 30.49], [-0.24, 3.67, 30.09], [-6.79, 8.4, 29.26], [-5.1, 8.71, 29.14], [2.8, 5.06, 28.83], [-4.68, 9.32, 27.47], [-5.25, 11.01, 27.1], [-0.61, 3.64, 27.19], [-7.1, 8.24, 26.35], [1.94, 4.78, 25.96], [-0.79, 1.13, 43.54], [-1.79, 7.81, 43.11], [0.16, 6.25, 42.49], [1.83, 6.63, 42.34], [-2.7, 2.92, 41.99], [2.14, 7.19, 40.64], [-2.01, 2.72, 40.34], [-2.14, 7.71, 40.28], [-0.2, 6.05, 39.5], [-3.08, 2.62, 39.0], [-1.29, 5.74, 37.1], [-2.08, 3.15, 36.62], [1.25, 6.8, 35.91], [-0.41, 6.41, 35.78], [-1.16, 8.02, 35.44], [-0.77, 5.8, 34.12], [-1.85, 8.21, 33.78], [-1.7, 3.21, 33.66], [1.6, 6.95, 32.94], [-0.76, 8.37, 32.45], [-0.91, 1.02, 30.58], [-1.81, 7.73, 30.06], [0.21, 6.15, 29.27], [1.87, 6.58, 29.21], [-2.69, 2.85, 28.99], [-1.35, 1.05, 27.6], [-2.05, 2.71, 27.27], [-2.23, 7.59, 27.32], [-0.27, 6.06, 26.47], [-3.29, 2.42, 26.15]], "largest_force_eV_per_A": 0.066}, "notes_on_the_results": {"warnings": ["In the slab of BaGeO₃, the elements' potentials have shifted from the bulk's by amounts that differ by 0.25 eV, and their mean places its edges."]}, "run_times": ["structure search with the learned potential PET-MAD and D3 (170 atoms): 803 s on 16 vCPUs (AMD EPYC).", "r²SCAN+rVV10 potentials and edges of a bulk crystal in our DFT code, 2 runs (4 to 20 atoms): 9 to 19 s each on 16 vCPUs (AMD EPYC, Intel Xeon).", "HSE06 band edges of a bulk crystal in our DFT code (4 atoms): 7 s on 16 vCPUs (AMD EPYC).", "HSE06 band edges of a bulk crystal in our DFT code (20 atoms): 12 s on 60 vCPUs (AMD EPYC).", "r²SCAN+rVV10 relaxation of a slab in our DFT code, 3 runs (80 to 170 atoms): 46 to 1,502 s each on 16 vCPUs (AMD EPYC, Intel Xeon).", "r²SCAN+rVV10 single point of a slab in our DFT code, 3 runs (80 to 170 atoms): 45 to 275 s each on 16 vCPUs (AMD EPYC, Intel Xeon)."]}